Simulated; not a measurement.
{"reaction": "Cu(dmap)2 + OH → Cu(CH3N(CH3)CHCH(CH3)O)(dmap) + H2O", "what": "Abstraction in the gas: OH takes H from C.", "abbreviations": {"dmap": "1-dimethylamino-2-propoxide, C5H12NO"}, "about": "One reaction of two uncharged molecules in the gas. The first is a precursor for atomic layer or chemical vapour deposition, a fragment of one or the product of its earlier exchanges, and the other a co-reactant, etchant, by-product or radical that it may meet. Such reactions run where doses overlap, and are only analogues of those on a surface. The reaction was listed by rule, so the same pair may react faster in another way, and its molecules may never have been made. Each is taken as a monomer, though some, such as BH3 and many of Al's, dimerise. Formulas show which atoms are joined, and no multiple bonds.", "method": {"program": "PySCF 2.15.1, in Gaussian basis sets with density fitting. Elements beyond Kr have scalar-relativistic core potentials, and lighter ones no relativity.", "search": "The learned potential OrbMol-v2 searched each molecule's shapes, conformers and spins. It sought the path from random guesses with the bonds half made, and by drawing the free molecules together, and followed each saddle down on both sides. Isomers of one complex are taken to interconvert freely.", "structures": "The lowest few forms of each molecule and the lowest path's saddles were relaxed in ωB97X-D3(BJ), in def2-TZVP with def2-SVP on C and H. So were that path's intermediates, and the reactants' complex and the deepest one where the potential binds them by over 34 kJ/mol, in one whole spin. That functional also gave the harmonic vibrations (by finite differences), the dipoles, the Mayer bond orders and the Hirshfeld charges, whose free atoms are spherical, spin-restricted Hartree–Fock ones.", "energies": "Single points on those structures in def2-TZVPD, with no counterpoise correction. ωB97M-V is the main method, and each molecule has the spin that is lowest in it. Open shells are unrestricted, and so is a singlet saddle, pair's complex or molecule with a partly filled d shell, where ωB97X-D3(BJ) finds that lower. Those states were tested for stability only in that functional, from which the others start. The d⁰ molecules of Cr, Ru and Os were tested too, unless a doubt says otherwise, but are taken as open shells only where all four functionals prefer that by 8 kJ/mol or more, since exact exchange favours it. Other singlet molecules are restricted and untested. r²SCAN has no exact exchange, and usually puts barriers too low. Spin–orbit coupling is left out, but for the levels of free O, OH and halogen atoms, which are from separate first-order PBE0 runs in our DFT code.", "thermal_terms": "Ideal gases at 1 bar, of rigid rotors with unscaled harmonic vibrations, each in one conformer. The entropy of modes under about 100 cm⁻¹ is damped by Grimme's formula. All the methods share these terms.", "rates": "Transition-state theory from the free reactants over each saddle, with Eckart's tunnelling. That is in series with their meeting, as hard spheres 5 Å across, and with the products' parting, by detailed balance with such a meeting (or for a single product, with its falling apart at kT/h). They're forward rates, in the limit of high pressure, with any complex in a steady state. An error of 10 kJ/mol changes one eightfold at 300 °C. The shared entropies' error can be tenfold too, and isn't in the spread."}, "known_errors": ["Against measurements on small molecules, ωB97M-V missed three of our five marks. Its reaction enthalpies are off by 7 kJ/mol on average (8%) in 27 cases with no transition metal, which passed, and by 20 (24%) in 14 with one, which missed. Its 16 rates of abstraction are off threefold on average, which passed. Its 12 other rates are off twentyfold, and their changes between like cases by 106%, which missed. The worst are its only two of transition metals: Ti(NMe2)4 with NH3 is ten million times too slow, for no known reason, and Fe(CO)4 with H2, which changes spin, 20,000 times too fast. Its 20 activation energies are off by 7 kJ/mol (42%), which missed. In that order CCSD(T), which lacks that Ti case, is off by 6%, 16%, elevenfold, eightfold and 21%. Four more cases have no calculated rate. Nearly all the rates are of silanes and germanes, and none is of Mo, W, Ru, Rh or Ir, nor of an exchange between centres, a silylation, an addition to an oxo or a transfer of O.", "In 47 random cases with a rate, most of them small, a separate search from other random starts gave one over ten times higher in 1 (2%), by 300,000 times, and over ten times lower in 2.", "DFT refines only the potential's lowest saddle for a stage, unless that fails. "], "molecules": {"Cu(dmap)2": {"spin": "doublet", "reacting_bonds": ["C–H 1.10 Å, order 0.90"], "charges_e": ["Cu +0.57", "C -0.04"], "dipole_D": 0.18, "symmetry_number": 2}, "OH": {"spin": "doublet", "dipole_D": 1.75, "symmetry_number": 1}, "Cu(CH3N(CH3)CHCH(CH3)O)(dmap)": {"spin": "singlet", "charges_e": ["Cu +0.47"], "dipole_D": 1.17, "symmetry_number": 1}, "H2O": {"spin": "singlet", "reacting_bonds": ["O–H 0.96 Å, order 1.00"], "dipole_D": 2.05, "symmetry_number": 2}}, "reaction_enthalpy_at_298_K_kJ_mol": {"ωB97M-V": -130.0, "PW6B95-D3(BJ)": -144.4, "PBE0-D3(BJ)": -139.9, "r²SCAN-D4": -170.6, "range": "40.6 kJ/mol, 28% of their mean size", "signs": "agree"}, "of_which_zero_point_kJ_mol": -1.9, "reaction_entropy_at_298_K_J_mol_K": 18.7, "ωB97M-V_reaction_free_energy_at_1_bar_kJ_mol": {"100 °C": -136.7, "200 °C": -138.0, "300 °C": -139.3, "400 °C": -140.4}, "paths": [{"whole_spin": "singlet", "tries": 112, "path": "The lowest found. A lower one may exist.", "stages": [{"saddle_between": "the reactants' complex and the products' complex, by descents in DFT", "imaginary_mode_cm-1": "1083i", "enthalpy_over_the_free_reactants_at_298_K_kJ_mol": {"ωB97M-V": -9.7, "PW6B95-D3(BJ)": -25.9, "PBE0-D3(BJ)": -26.2, "r²SCAN-D4": -53.3, "range": "43.6 kJ/mol, 152% of their mean size", "signs": "agree"}, "of_which_zero_point_kJ_mol": -2.7, "entropy_at_298_K_J_mol_K": -158.0, "parting": ["C–H 1.22 Å, order 0.65"], "forming": ["O–H 1.36 Å, order 0.35"], "charge_on_the_first_reactants_atoms_e": 0.15, "spin_on_them": -0.61, "structure_Å": "Cu 0.00 0.00 0.00; C -0.74 1.62 -3.29; H -0.17 2.25 -4.00; H -1.18 2.26 -2.52; H -1.56 1.13 -3.85; C 0.13 0.55 -2.64; H 0.58 -0.06 -3.46; O -0.59 -0.26 -1.77; C 1.31 1.19 -1.90; H 0.84 2.09 -1.22; H 2.07 1.68 -2.53; N 1.87 0.27 -0.92; C 2.32 -1.00 -1.50; H 2.68 -1.65 -0.68; H 1.48 -1.50 -2.00; H 3.14 -0.84 -2.22; C 2.93 0.88 -0.12; H 2.59 1.83 0.30; H 3.18 0.21 0.72; H 3.83 1.05 -0.74; C -0.09 1.38 3.83; H -0.19 2.42 3.46; H 0.93 1.27 4.23; H -0.80 1.23 4.66; C -0.31 0.39 2.70; H -0.21 -0.63 3.13; O 0.62 0.58 1.68; C -1.72 0.53 2.12; H -1.88 1.59 1.85; H -2.51 0.24 2.84; N -1.84 -0.25 0.87; C -2.01 -1.69 1.13; H -1.19 -2.06 1.76; H -2.97 -1.89 1.65; H -2.00 -2.23 0.17; C -2.92 0.25 0.01; H -3.90 0.15 0.52; H -2.73 1.30 -0.22; H -2.92 -0.32 -0.93; O 0.25 2.80 -0.22; H 0.48 2.24 0.56"}], "lowest_complexes_found": [{"what": "the products' complex", "enthalpy_over_the_free_reactants_at_298_K_kJ_mol": {"ωB97M-V": -181.9, "PW6B95-D3(BJ)": -192.8, "PBE0-D3(BJ)": -190.9, "r²SCAN-D4": -216.0, "range": "34.1 kJ/mol, 17% of their mean size", "signs": "agree"}, "entropy_at_298_K_J_mol_K": -112.2, "parting": ["C–H 3.02 Å, order 0.00"], "forming": ["O–H 1.00 Å, order 0.94"], "charge_on_the_first_reactants_atoms_e": 0.21}, {"what": "the reactants' complex", "enthalpy_over_the_free_reactants_at_298_K_kJ_mol": {"signs": "agree"}, "entropy_at_298_K_J_mol_K": -164.4, "parting": ["C–H 1.09 Å, order 0.90"], "forming": ["O–H 2.45 Å, order 0.00"], "other_bonds_between_the_two": ["Cu–O 1.80 Å, order 1.04"], "charge_on_the_first_reactants_atoms_e": 0.28}]}], "rates": {"°C": [100, 200, 300, 400], "log10_rate_constant_cm3_per_molecule_and_s": {"ωB97M-V": [-13.3, -13.4, -13.5, -13.4], "PW6B95-D3(BJ)": [-11.1, -11.6, -12.0, -12.2], "PBE0-D3(BJ)": [-11.0, -11.6, -11.9, -12.2], "r²SCAN-D4": [-9.3, -9.3, -9.7, -10.1], "range": [4.0, 4.1, 3.8, 3.3]}, "ωB97M-V_log10_chance_per_collision": [-4.1, -4.2, -4.3, -4.3], "ωB97M-V_limited_at_300_°C_by": "a saddle", "ωB97M-V_tunnelling_factor_at_the_highest_saddle": [1.0, 1.0, 1.0, 1.0]}, "doubts": ["Some of these results are doubtful; see the notes after them."], "notes_on_the_results": {"doubts": ["The singlet saddle mixes spins (⟨S²⟩ is 0.98 in ωB97M-V, for 0), so one determinant describes it poorly, and nothing was projected out.", "Its highest saddle lies below the free reactants in electronic energy, where transition-state theory overstates the rate. No barrier was sought on the way into the complex before it."]}, "run_times": ["search over shapes, conformers and spins, with the learned potential OrbMol-v2, 2 runs (38 to 39 atoms): 197 to 213 s each on 16 vCPUs (AMD EPYC, Intel Xeon).", "ωB97X-D3(BJ) relaxations and vibrations, and single points in four functionals, in PySCF (39 atoms): 6,426 s on 32 vCPUs (AMD EPYC).", "search over shapes, conformers and spins, with the learned potential OrbMol-v2, 2 runs (2 to 3 atoms): 9 to 13 s each on 4 vCPUs (Intel Xeon).", "ωB97X-D3(BJ) relaxations and vibrations, and single points in four functionals, in PySCF, 2 runs (2 to 3 atoms): 7 to 18 s each on 4 vCPUs (AMD EPYC).", "ωB97X-D3(BJ) relaxations and vibrations, and single points in four functionals, in PySCF (38 atoms): 14,505 s on 16 vCPUs (AMD EPYC).", "search for a reaction's path, with the learned potential OrbMol-v2 (41 atoms): 2,665 s on 16 vCPUs (AMD EPYC).", "ωB97X-D3(BJ) saddle search and vibrations, and single points in four functionals, in PySCF (41 atoms): 28,456 s on 32 vCPUs (AMD EPYC).", "ωB97X-D3(BJ) relaxation of a complex, its vibrations, and single points in four functionals, in PySCF, 2 runs (41 atoms): 6,651 to 8,387 s each on 32 vCPUs (AMD EPYC, Intel Xeon)."]}